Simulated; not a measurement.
{"formula": "La2CuZnAl6", "space_group": "P4mm", "property": "Bader charges", "method": {"name": "r²SCAN, with Bader's analysis of the density", "program": "our DFT code", "known_error": "In our tests on over 100 crystals, our DFT code's and VASP's mean charges of an element differed by 0.01 e in the median, and by about 0.3 e at most, in perchlorates, where our DFT code's match a calculation with all the electrons."}, "notes": ["Sites are numbered by element in the order of the structure's list, and are given only where an element's atoms differ by 0.05 e or more.", "A Bader charge is not an oxidation state: in a salt it's usually smaller, and in an alloy it also counts how the atoms share the space.", "Our own script averages the atoms' charges, and gives any maximum of the density on a bond between two like atoms of a non-metal or metalloid to those atoms.", "Electrons between the atoms, as in an electride, count as an atom's unless the density has a maximum there."], "values": {"mean_charges_e": {"La": 1.36, "Cu": -2.18, "Zn": -1.76, "Al": 0.21}, "charges_of_unlike_sites_e": {"Al1": -0.09, "Al2": -0.49, "Al3": 0.63, "Al4": 0.27}, "mean_basin_volumes_Å3": {"La": 23.0, "Cu": 25.4, "Zn": 25.2, "Al": 17.1}}, "structure": {"cell": {"a": 4.296, "c": 10.793}, "sites": [["La", "1a", 0, 0, 0], ["La", "1b", 0.5, 0.5, 0.4976], ["Cu", "1a", 0, 0, 0.3681], ["Zn", "1b", 0.5, 0.5, 0.8746], ["Al", "1a", 0, 0, 0.5924], ["Al", "1b", 0.5, 0.5, 0.1045], ["Al", "2c", 0.5, 0, 0.2536], ["Al", "2c", 0.5, 0, 0.7442]], "relaxed_in": "r²SCAN", "starting_structure": "a guess, made by putting other elements into another crystal's structure, and relaxing or resizing it with learned potentials"}, "ground_state": {"method": "r²SCAN", "program": "our DFT code", "energy_above_hull_meV_per_atom": 0, "magnetic_order": "none"}, "run_times": {"this_property": ["Our DFT code, r²SCAN single point with Bader charges (10 atoms, 432 k-points): 41 s on 4 vCPUs (AMD EPYC)."]}}